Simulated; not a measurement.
{"property": "segregation of a dopant, solute or vacancy to a planar fault", "host": "ZrN", "host_structure": "rock-salt", "fault": "coherent twin boundary through the cations on (1 1 1)", "guest": "Al on a site of Zr", "series": ["Guests on sites of Zr at the coherent twin boundary through the cations on (1 1 1) in rock-salt ZrN"], "definition": "A segregation energy is that of the cell with the guest at a site, less that with it at the reference, 8.0 Å from the fault's middle. A negative one means that the fault binds the guest. The crystal is mirrored across the boundary.", "method": "r²SCAN, with plane waves and PAW, in a fixed periodic cell of 252 sites, in which the faults lie 19 Å apart and the guest 9.7 Å from its images. The learned potential PET-MAD, which knows no charge, relaxed 12 starts, with the guest or its neighbours pushed off each site. r²SCAN relaxed every atom, from each ideal site, keeping each start's symmetry. The plane waves faded out smoothly about a cutoff of 510 eV, with Gaussian smearing of 0.2 eV, and energies are taken to zero width. It was relaxed on 3×3×1 k-points, and its energy is on 8×8×2. The DFT code's search for lower electronic states ran on each final structure, on the coarser mesh, and included magnetic ones. PBEsol and RPBE repeated the main sites as single points on r²SCAN's structures, at 480 and 480 eV. The structures were scaled by 0.993 for PBEsol and 1.007 for RPBE, which brings the pure host to that functional's own volume. There is no spin–orbit coupling, and no vibration or temperature. Neighbours are listed out to 2.80 Å, or to 1.22 times the nearest one's distance if that is more. The guest was also pushed 0.3 Å and relaxed again, at the twin's own site along the normal and both ways in the plane, and at the farthest site along the normal.", "known_errors": "These segregation energies haven't been checked against measurements. Wider or longer cells, or denser k-meshes, moved the energies of ten substitutional solutes in nonmagnetic elemental metals by 0.005 eV (5%) on average, and at most by 0.02. Larger cells weren't tried in compounds. A search with three times the starts and no symmetry changed one of 13 cases drawn at random, none of them an interstitial, by over 0.01 eV. That was Ni in TiN, by 0.06, which can leave its site in several directions. A metal's expansion is an estimate, corrected by the finer mesh's stress and a guessed stiffness, and can differ by 0.05 Å from its relaxed structure's.", "segregation_energy_on_the_site_nearest_the_fault's_middle_eV": {"r2SCAN": 1.572, "PBEsol": 1.313, "RPBE": 1.301}, "agreement": "The methods agree on the sign. They span 0.271, or 19% of their mean size.", "lowest_site_near_the_fault": {"height_ang": -2.68, "segregation_energy_eV": {"r2SCAN": -0.135, "PBEsol": -0.11, "RPBE": -0.112}}, "sites": [{"height_ang": 0.0, "segregation_energy_eV": {"r2SCAN": 1.572, "PBEsol": 1.313, "RPBE": 1.301}, "r2SCAN": {"without_the_guest": {"neighbours_ang": "6 N at 2.339", "bader_charge_e": 1.74}, "neighbours_ang": "3 N at 2.090, 3 N at 2.455", "move_off_the_site_ang": 0.22, "bader_charge_e": 2.35, "segregation_on_the_coarser_mesh_eV": 1.502}}, {"height_ang": -2.68, "segregation_energy_eV": {"r2SCAN": -0.135, "PBEsol": -0.11, "RPBE": -0.112}, "r2SCAN": {"without_the_guest": {"neighbours_ang": "3 N at 2.266, 3 N at 2.285", "bader_charge_e": 2.06}, "neighbours_ang": "3 N at 2.092, 3 N at 2.189", "move_off_the_site_ang": 0.04, "bader_charge_e": 2.51, "segregation_on_the_coarser_mesh_eV": -0.117}}, {"height_ang": -5.34, "segregation_energy_eV": {"r2SCAN": 0.012}, "r2SCAN": {"without_the_guest": {"neighbours_ang": "3 N at 2.289, 3 N at 2.311", "bader_charge_e": 1.95}, "neighbours_ang": "3 N at 2.128, 3 N at 2.160", "move_off_the_site_ang": 0.01, "bader_charge_e": 2.51, "segregation_on_the_coarser_mesh_eV": -0.026}}, {"height_ang": -7.97, "role": "the reference", "stands_at_eV": 0.0, "r2SCAN": {"without_the_guest": {"neighbours_ang": "3 N at 2.286, 3 N at 2.297", "bader_charge_e": 1.98}, "neighbours_ang": "6 N at 2.140", "move_off_the_site_ang": 0.02, "bader_charge_e": 2.51}}], "change_in_the_fault's_energy_for_each_percent_of_those_sites_mJ_per_m2": {"about": "It's an estimate for dilute guests spread at random, with no segregation. One part sums the energies on the 3 atomic planes of Zr nearest the fault, and is uncertain by about 0.6, from the reference alone. The other is from the fault's own stress, as each per cent changes the lattice by −0.082%, taken as alike along all axes.", "r2SCAN": 18.5, "its_parts": {"from_the_sites": 22.9, "from_the_lattice": -4.4}}, "relaxation_volume_at_the_reference_from_the_cell's_pressure_r2SCAN_ang3": -6.0, "clean_fault_r2SCAN": {"energy_mJ_per_m2": 43.8, "expansion_along_the_normal_ang": 0.08, "volume_for_each_site_ang3": 12.1}, "perfect_crystal_r2SCAN": {"space_group": "Fm-3m (225)", "unstrained_cell_to_which_the_indices_refer": {"a_ang": 4.586, "b_ang": 4.586, "c_ang": 4.586, "alpha": 90.0, "beta": 90.0, "gamma": 90.0}, "bulk_modulus_at_fixed_shape_and_sites_GPa": 262}, "structures_r2SCAN": {"about": "The atoms are those nearest the guest, in Å from it, with z along the fault's normal.", "cell_ang": [[9.729, 0.0, 0.0], [-4.864, 8.425, 0.0], [0.0, 0.0, 37.212]], "at_a_height_of_0.0_ang": ["Al 0.000 0.000 0.000", "N -1.524 -0.880 1.128", "N 0.000 1.759 1.128", "N 1.524 -0.880 1.128", "N -1.604 -0.926 -1.612", "N 0.000 1.852 -1.612", "N 1.604 -0.926 -1.612", "Zr 1.622 0.936 2.489", "Zr 0.000 -1.873 2.489", "Zr -1.622 0.936 2.489", "Zr 1.612 2.807 -0.226", "Zr -1.625 -2.800 -0.226", "Zr 3.238 -0.007 -0.226", "Zr 1.625 -2.800 -0.226", "Zr -3.238 -0.007 -0.226", "Zr -1.612 2.807 -0.226", "Zr 1.603 0.925 -2.865", "Zr 0.000 -1.851 -2.865", "Zr -1.603 0.925 -2.865", "N 0.000 0.000 3.784", "N 3.235 1.868 1.176", "N 0.000 -3.736 1.176", "N -3.235 1.868 1.176", "N 3.241 1.871 -1.613", "N 0.000 -3.742 -1.613", "N -3.241 1.871 -1.613", "N 0.000 0.000 -4.203"], "at_the_reference": ["Al 0.000 0.000 0.000", "N 1.512 0.873 1.234", "N 0.000 -1.745 1.234", "N -1.512 0.873 1.234", "N -1.518 -0.876 -1.230", "N 0.000 1.753 -1.230", "N 1.518 -0.876 -1.230", "Zr -1.609 -0.929 2.633", "Zr 1.616 0.933 -2.627", "Zr 0.000 1.858 2.633", "Zr 0.000 -1.866 -2.627", "Zr 1.609 -0.929 2.633", "Zr -1.616 0.933 -2.627", "Zr 1.619 2.804 0.020", "Zr -1.619 -2.804 0.020", "Zr 3.238 0.000 0.020", "Zr 1.619 -2.804 0.020", "Zr -3.238 0.000 0.020", "Zr -1.619 2.804 0.020", "N 0.000 0.000 -3.937", "N 3.238 1.870 -1.307", "N 0.000 -3.739 -1.307", "N -3.238 1.870 -1.307", "N 3.239 -1.870 1.323", "N 0.000 3.740 1.323", "N -3.239 -1.870 1.323", "N 0.000 0.000 3.985"]}, "run_times": ["r²SCAN relaxation of the perfect crystal, in the DFT code (2 atoms): 22 s on 8 vCPUs (AMD EPYC).", "a search of a boundary's structures on the learned potential PET-MAD (28 atoms): 44 s on 16 vCPUs (Intel Xeon).", "r²SCAN relaxation of a fault, with single points of it and of the perfect crystal, in the DFT code (28 atoms): 509 s on 16 vCPUs (AMD EPYC).", "a search of a guest's sites and forms on the learned potential PET-MAD (252 atoms): 84 s on 16 vCPUs (AMD EPYC).", "r²SCAN runs of the wide cell without a guest, in the DFT code, 2 runs (252 atoms): 210 to 936 s each on 16 vCPUs (AMD EPYC).", "r²SCAN relaxation and single point of a guest at one site, in the DFT code, 8 runs (252 atoms): 1,213 to 7,438 s each on 32 vCPUs (AMD EPYC, Intel Xeon).", "PBEsol search for the perfect crystal's volume, in the DFT code (2 atoms): 23 s on 8 vCPUs (Intel Xeon).", "PBEsol single points on r²SCAN's structures, in the DFT code, 3 runs (252 atoms): 32 to 47 s each on one H100.", "RPBE search for the perfect crystal's volume, in the DFT code (2 atoms): 23 s on 8 vCPUs (Intel Xeon).", "RPBE single points on r²SCAN's structures, in the DFT code, 3 runs (252 atoms): 2,646 to 5,195 s each on 16 vCPUs (AMD EPYC 9755, Intel Xeon)."]}